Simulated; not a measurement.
{"formula": "Y3PO3", "space_group": "C2/m", "property": "a calculation that gave no result", "of": {"calculation": "a search for hops corrected by DFT", "settings": {"ion": "Y", "by": "vacancy", "directions": 3}}, "method": {"name": "a search for hops corrected by DFT, for the crystal as relaxed in r²SCAN", "program": "UPET 0.3.1, and the DFT code"}, "notes": ["The remaining notes are on the crystal's structure and ground state.", "The gap in r²SCAN is typically 20 to 30% too narrow, by our tests."], "structure": {"cell": {"a": 12.798, "b": 3.699, "c": 11.544, "beta": 118.67}, "sites": [["Y", "4i", 0.1129, 0, 0.4425], ["Y", "4i", 0.1256, 0, 0.8896], ["Y", "4i", 0.3299, 0, 0.785], ["P", "4i", 0.3815, 0, 0.316], ["O", "4i", 0.0675, 0, 0.201], ["O", "4i", 0.3104, 0, 0.5883], ["O", "4i", 0.3357, 0, 0.9853]], "relaxed_in": "r²SCAN", "starting_structure": "a guess, made by putting other elements into a known structure and scaling its cell"}, "ground_state": {"method": "r²SCAN", "program": "dft", "energy_above_hull_meV_per_atom": 99, "magnetic_order": "none"}, "notes_on_the_results": {"notes": ["No barrier is given for Y by vacancies in all three directions, since DFT didn't settle the saddle in 10 steps from the learned potential's structure. The search ran in the learned potential PET-MAD, in a supercell of 70 atoms that repeats every 11.2 Å, with the crystal's lattice held. The vacancy is made by removing Y³⁺, against a uniform background charge. A real vacancy may take a lower charge than that. As the potential relaxes it, without DFT, the vacancy is lowest at Y2. It is 0.73 eV higher at Y3 and 1.10 eV higher at Y1. Energies are counted from the vacancy's lowest form, and the potential's values, with the same correction for the cell's size, are in brackets. Those values and all of the potential's other figures below come from structures that the potential relaxed and DFT didn't. The vacancy's hops calculated in r²SCAN are one from Y2 to Y2, of 4.97 Å along [1 0 −1], with its saddle at 1.81 eV (2.16); one from Y2 to Y3, of 3.36 Å along [2 0 −1], at 2.08 eV (2.28); one from Y2 to Y1, of 3.58 Å in the ac plane, at 2.12 eV (2.37); one from Y2 to Y3, of 3.98 Å, at 2.17 eV (2.45); one from Y1 to Y1, of 3.71 Å along [2 0 −1], at 2.19 eV (2.57). DFT's steps broke off before they had settled the saddle at 2.17 eV, so that energy is only the last step's, and is no result. The potential's own energies, on structures that it relaxed and DFT didn't, give 2.57 eV. Taken as they stand, DFT's give a path in all three directions at 2.19 eV, which includes −0.43 eV for the cell's size, from structures that the potential relaxed and DFT didn't. That figure comes from a run that broke down, so it is no result. The potential's own figures are also in doubt, since the top of a hop that may decide the barrier changes from 1.52 to 1.20 eV between supercells of 70 and 280 atoms. Within one search, any second potential only recalculates the energies, with no atom moved, and its figures aren't given here."]}, "run_times": {"this_calculation": ["The learned potential PET-MAD, relaxations and nudged elastic bands for a vacancy's hops, then single points of the smaller cell in PET-OMat (69 atoms, at least 14 paths, minima and saddles relaxed again with 279 atoms): 1.9 h on 16 vCPUs (AMD EPYC).", "The learned potential PET-MAD, finite-difference Hessian to precondition DFT's steps, 6 runs (69 atoms): 48 to 54 s each on 4 vCPUs (Intel Xeon), summing to 5.0 min.", "r²SCAN single point, 32 runs (69 atoms, 1 k-point, charged cell): 20 to 34 s each on 4 vCPUs (Intel Xeon), summing to 15 min.", "Together these used 31 vCPU-hours."]}}